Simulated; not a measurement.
{"reaction": "Hf(CH3)2Cp2 + HOSiH2OSiH2OH → Hf(OSiH2OSiH2OH)(CH3)Cp2 + CH4", "site": "HOSiH2OSiH2OH stands for a pair of neighbouring silanols. The surface is silica.", "what": "Exchange. It breaks Hf–C and H–O, and makes Hf–O and H–C.", "abbreviations": {"Cp": "cyclopentadienyl, C5H5"}, "about": "In area-selective deposition, unwanted growth often starts at a few sites or flaws of the surface that should stay bare. This is one first reaction at such a site, of a precursor, a fragment of one, an inhibitor, a co-reactant or a by-product. The second reactant is a small molecule that stands for one site of a surface, and its other groups only cap the bonds that would go on into the solid. It's free in the gas, so it lacks the solid's stiffness, crowding and neighbouring sites, and a cap that bends round and binds can set a value or a trend. Each molecule is taken as a monomer, though some dimerise, as many of Al's do. The entropies and rates are those of two free molecules, so they don't give a chance of sticking to a surface. The reaction was listed by rule, so the same pair may react faster in another way, and its molecules may never have been made. A complex may be held by a cap, and needn't be the lowest. Formulas show which atoms were joined at the start, and no multiple bonds.", "method": {"program": "PySCF 2.15.1, in Gaussian basis sets with density fitting. Elements beyond Kr have scalar-relativistic core potentials, and lighter ones no relativity.", "search": "The learned potential OrbMol-v2 searched each molecule's shapes, conformers and spins. It sought the path from random guesses with the bonds half made, and by drawing the free molecules together, and followed each saddle down on both sides. Isomers of one complex are taken to interconvert freely.", "structures": "The lowest few forms of each molecule and the lowest path's saddles were relaxed in ωB97X-D3(BJ), in def2-TZVP with def2-SVP on C and H. So were that path's intermediates, and the reactants' complex and the deepest one where the potential binds them by over 34 kJ/mol, in one whole spin. That functional also gave the harmonic vibrations (by finite differences), the dipoles, the Mayer bond orders and the Hirshfeld charges, whose free atoms are spherical, spin-restricted Hartree–Fock ones.", "energies": "Single points on those structures in def2-TZVPD, with no counterpoise correction. ωB97M-V is the main method, and each molecule has the spin that is lowest in it. Open shells are unrestricted, and so is a singlet saddle, pair's complex or molecule with a partly filled d shell, where ωB97X-D3(BJ) finds that lower. Those states were tested for stability only in that functional, from which the others start. The d⁰ molecules of Cr, Ru and Os were tested too, unless a doubt says otherwise, but are taken as open shells only where all four functionals prefer that by 8 kJ/mol or more, since exact exchange favours it. Other singlet molecules are restricted and untested. r²SCAN has no exact exchange, and usually puts barriers too low. Spin–orbit coupling is left out, but for the levels of free O, OH and halogen atoms, which are from separate first-order PBE0 runs in our DFT code.", "thermal_terms": "Ideal gases at 1 bar, of rigid rotors with unscaled harmonic vibrations, each in one conformer. The entropy of modes under about 100 cm⁻¹ is damped by Grimme's formula. All the methods share these terms.", "rates": "Transition-state theory from the free reactants over each saddle, with Eckart's tunnelling. That is in series with their meeting, as hard spheres 5 Å across, and with the products' parting, by detailed balance with such a meeting (or for a single product, with its falling apart at kT/h). They're forward rates, in the limit of high pressure, with any complex in a steady state. An error of 10 kJ/mol changes one eightfold at 300 °C. The shared entropies' error can be tenfold too, and isn't in the spread."}, "known_errors": ["Against measurements on small molecules, ωB97M-V missed three of our five marks. Its reaction enthalpies are off by 7 kJ/mol on average (8%) in 27 cases with no transition metal, which passed, and by 20 (24%) in 14 with one, which missed. Its 16 rates of abstraction are off threefold on average, which passed. Its 12 other rates are off twentyfold, and their changes between like cases by 106%, which missed. The worst are its only two of transition metals: Ti(NMe2)4 with NH3 is ten million times too slow, for no known reason, and Fe(CO)4 with H2, which changes spin, 20,000 times too fast. Its 20 activation energies are off by 7 kJ/mol (42%), which missed. In that order CCSD(T), which lacks that Ti case, is off by 6%, 16%, elevenfold, eightfold and 21%. Four more cases have no calculated rate. Nearly all the rates are of silanes and germanes, and none is of Mo, W, Ru, Rh or Ir, nor of an exchange between centres, a silylation, an addition to an oxo or a transfer of O.", "In 47 random cases with a rate, most of them small, a separate search from other random starts gave one over ten times higher in 1 (2%), by 300,000 times, and over ten times lower in 2.", "DFT refines only the potential's lowest saddle for a stage, unless that fails. ", "No site's model was checked against a measurement on a surface. So a small difference between two sites may be chance."], "molecules": {"Hf(CH3)2Cp2": {"spin": "singlet", "reacting_bonds": ["Hf–C 2.25 Å, order 1.07"], "charges_e": ["Hf +0.53"], "dipole_D": 1.9, "symmetry_number": 2}, "HOSiH2OSiH2OH": {"spin": "singlet", "reacting_bonds": ["H–O 0.97 Å, order 0.93"], "dipole_D": 2.44, "symmetry_number": 1}, "Hf(OSiH2OSiH2OH)(CH3)Cp2": {"spin": "singlet", "reacting_bonds": ["Hf–O 1.98 Å, order 0.94"], "charges_e": ["Hf +0.59"], "dipole_D": 4.31, "symmetry_number": 1}, "CH4": {"spin": "singlet", "reacting_bonds": ["H–C 1.10 Å, order 1.00"], "dipole_D": 0.0, "symmetry_number": 12}}, "reaction_enthalpy_at_298_K_kJ_mol": {"ωB97M-V": -205.3, "PW6B95-D3(BJ)": -210.9, "PBE0-D3(BJ)": -202.7, "r²SCAN-D4": -209.1, "range": "8.2 kJ/mol, 4% of their mean size", "signs": "agree"}, "of_which_zero_point_kJ_mol": 3.5, "reaction_entropy_at_298_K_J_mol_K": -64.0, "ωB97M-V_reaction_free_energy_at_1_bar_kJ_mol": {"100 °C": -180.7, "200 °C": -172.9, "300 °C": -164.9, "400 °C": -156.6}, "paths": [{"whole_spin": "singlet", "tries": 224, "path": "The lowest found. A lower one may exist.", "stages": [{"saddle_between": "the reactants' complex and the products' complex, by descents on the potential, whose saddle is like this one", "imaginary_mode_cm-1": "476i", "enthalpy_over_the_free_reactants_at_298_K_kJ_mol": {"ωB97M-V": 1.0, "PW6B95-D3(BJ)": -7.7, "PBE0-D3(BJ)": -4.3, "r²SCAN-D4": -7.0, "range": "8.7 kJ/mol, of values near zero", "signs": "too near zero to tell"}, "of_which_zero_point_kJ_mol": 4.5, "entropy_at_298_K_J_mol_K": -224.8, "parting": ["Hf–C 2.52 Å, order 0.71", "H–O 1.07 Å, order 0.57"], "forming": ["Hf–O 2.29 Å, order 0.40", "H–C 1.55 Å, order 0.29"], "other_bonds_between_the_two": ["Hf–H 2.22 Å, order 0.15"], "charge_on_the_first_reactants_atoms_e": 0.07, "structure_Å": "Hf 0.00 0.00 0.00; C 0.67 -2.21 -1.01; H 0.33 -3.21 -0.67; H 0.08 -2.01 -1.91; H 1.72 -2.33 -1.33; C 0.20 1.07 2.04; H -0.46 0.57 2.76; H 1.24 1.00 2.41; H -0.08 2.14 2.03; C 1.41 0.43 -2.06; H 1.52 -0.36 -2.80; C 2.25 0.64 -0.93; H 3.11 0.04 -0.65; C 1.77 1.78 -0.25; H 2.20 2.21 0.66; C 0.61 2.24 -0.91; H 0.00 3.09 -0.61; C 0.40 1.42 -2.05; H -0.40 1.52 -2.78; C -2.18 -0.79 1.02; H -2.14 -1.27 1.99; C -2.33 0.61 0.78; H -2.44 1.37 1.55; C -2.29 0.82 -0.61; H -2.38 1.79 -1.10; C -2.11 -0.43 -1.25; H -2.04 -0.61 -2.32; C -2.07 -1.43 -0.23; H -1.95 -2.50 -0.40; O 0.36 0.30 5.33; H 0.46 0.91 4.59; Si -0.57 -1.02 5.04; H -0.64 -1.77 6.31; H -1.93 -0.63 4.57; O 0.06 -1.99 3.88; Si 1.37 -2.07 2.91; H 1.73 -3.49 2.74; H 2.48 -1.30 3.51; O 1.06 -1.44 1.43; H 0.94 -1.95 0.50"}], "lowest_complexes_found": [{"what": "the reactants' complex", "enthalpy_over_the_free_reactants_at_298_K_kJ_mol": {"ωB97M-V": -28.2, "PW6B95-D3(BJ)": -29.1, "PBE0-D3(BJ)": -30.2, "r²SCAN-D4": -27.2, "range": "3.0 kJ/mol, 10% of their mean size", "signs": "agree"}, "entropy_at_298_K_J_mol_K": -190.3, "parting": ["Hf–C 2.28 Å, order 1.00", "H–O 0.97 Å, order 0.85"], "forming": ["Hf–O 3.95 Å, order 0.03", "H–C 2.08 Å, order 0.11"], "charge_on_the_first_reactants_atoms_e": 0.05}]}], "rates": {"°C": [100, 200, 300, 400], "log10_rate_constant_cm3_per_molecule_and_s": {"ωB97M-V": [-18.3, -18.2, -18.2, -18.1], "PW6B95-D3(BJ)": [-17.2, -17.3, -17.4, -17.4], "PBE0-D3(BJ)": [-17.6, -17.7, -17.7, -17.7], "r²SCAN-D4": [-17.3, -17.4, -17.4, -17.5], "range": [1.1, 0.9, 0.8, 0.7]}, "ωB97M-V_log10_chance_per_collision": [-8.7, -8.7, -8.6, -8.6], "ωB97M-V_limited_at_300_°C_by": "a saddle", "ωB97M-V_tunnelling_factor_at_the_highest_saddle": [1.1, 1.1, 1.0, 1.0]}, "doubts": ["Some of these results are doubtful; see the notes after them."], "notes_on_the_results": {"doubts": ["The proton passes straight from the first OH. "]}, "run_times": ["search over shapes, conformers and spins, with the learned potential OrbMol-v2, 2 runs (29 to 35 atoms): 193 to 553 s each on 16 vCPUs (AMD EPYC).", "ωB97X-D3(BJ) relaxations and vibrations, and single points in four functionals, in PySCF, 2 runs (11 to 29 atoms): 267 to 4,411 s each on 8 vCPUs (AMD EPYC).", "search over shapes, conformers and spins, with the learned potential OrbMol-v2, 2 runs (5 to 11 atoms): 9 to 36 s each on 4 vCPUs (Intel Xeon).", "ωB97X-D3(BJ) relaxations and vibrations, and single points in four functionals, in PySCF (35 atoms): 6,986 s on 32 vCPUs (AMD EPYC).", "ωB97X-D3(BJ) relaxations and vibrations, and single points in four functionals, in PySCF (5 atoms): 15 s on 4 vCPUs (AMD EPYC).", "search for a reaction's path, with the learned potential OrbMol-v2, 2 runs (40 atoms): 2,188 to 2,781 s each on 16 vCPUs (AMD EPYC, Intel Xeon).", "ωB97X-D3(BJ) saddle search and vibrations, and single points in four functionals, in PySCF (40 atoms): 7,612 s on 32 vCPUs (AMD EPYC).", "ωB97X-D3(BJ) relaxation of a complex, its vibrations, and single points in four functionals, in PySCF (40 atoms): 9,099 s on 32 vCPUs (AMD EPYC)."]}